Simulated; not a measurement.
{"formula": "ZrPtCuSi2", "space_group": "I-4m2", "property": "plasma frequency and Fermi velocity", "method": {"name": "r²SCAN", "program": "The DFT code and BoltzTraP2 26.3.1", "known_error": "In our tests on 28 metals, its plasma frequencies missed the measured ones by 13% in the median and were mostly too high, most of all in the magnets Fe and FeSn, at 1.7 and 2.6 times the measured."}, "notes": ["BoltzTraP2 interpolated the bands from 264 irreducible k-points. The sums over the Fermi surface are at 300 K, without spin–orbit coupling. The plasma frequency is Drude's, unscreened. All electrons are taken to have one mean free path λ, which isn't calculated. Correlations that make electrons heavier are left out."], "values": {"plasma_frequency_eV": 4.13, "rms_fermi_velocity_1e5_m_per_s": 6.39, "resistivity_times_mean_free_path_1e-16_ohm_m2": 18.8, "lowest_plasma_frequency_eV": 3.99, "highest_plasma_frequency_eV": 4.2, "resistivity_times_mean_free_path_along_best_axis_1e-16_ohm_m2": 18.6, "resistivity_times_mean_free_path_along_worst_axis_1e-16_ohm_m2": 19.1}, "structure": {"cell": {"a": 3.846, "c": 10.23}, "sites": [["Zr", "2a", 0, 0, 0], ["Pt", "2c", 0, 0.5, 0.25], ["Cu", "2d", 0, 0.5, 0.75], ["Si", "4e", 0, 0, 0.3885]], "relaxed_in": "r²SCAN", "starting_structure": "a guess, made by putting other elements into another crystal's structure, and relaxing or resizing it with learned potentials"}, "ground_state": {"method": "r²SCAN", "program": "dft", "energy_above_hull_meV_per_atom": 0, "magnetic_order": "none"}, "notes_on_the_results": {"notes": ["The plasma frequency is 4.20 eV in the ab plane and 3.99 along c, with a root mean square of 4.13. On their own k-mesh, these sums have 0.24 states per eV and atom at the Fermi level.", "The resistivity times λ is 18.6 × 10⁻¹⁶ Ω m² in the ab plane and 19.1 along c, with a harmonic mean of 18.8."]}, "run_times": {"this_property": ["r²SCAN single point with band energies, 3 runs (5 atoms, 576 k-points): from 14 s (bands at 100 k-points) to 23 s (bands at 320 k-points) on 4 vCPUs (AMD EPYC), summing to 56 s.", "BoltzTraP2, band interpolation and Boltzmann transport, 2 runs (5 atoms, 2 bands): 5 s (100 irreducible k-points) and 5 s (264 irreducible k-points) on 4 vCPUs (AMD EPYC).", "Together these used 4.4 vCPU-minutes."]}}